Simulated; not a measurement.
{"property": "nucleation of a metal on a surface: a small cluster, flat against heaped", "metal": "Ru", "atoms": 4, "substrate": "α-cristobalite SiO₂(101) with 4.9 F per nm²", "series": ["Ru clusters on α-cristobalite SiO₂(101) with 4.9 F per nm², by the number of atoms", "Clusters of 4 atoms on α-cristobalite SiO₂(101) with 4.9 F per nm², by the metal", "Clusters of 4 Ru atoms, by the substrate"], "slab": "The slab was cut from the bulk crystal, with two sheets of tetrahedra. Its lowest layers are held at the bulk's places, and their cut bonds are capped with H. Its top was annealed with the learned potential PET-MAD-S 1.6, and r²SCAN+rVV10 then chose among several forms. Its cell has 104 atoms.", "method": "Plane-wave PAW DFT, with a dipole correction, a 2×2 k-mesh and 0.03 eV of Gaussian smearing, from which the energies are extrapolated to none. r²SCAN+rVV10 (cutoff 570 eV) chose the structures. PBEsol (510 eV) and rev-vdW-DF2 (510 eV) relaxed those again wherever they give a value, with no wider search. All are on r²SCAN+rVV10's lattice. HSE06+D3(BJ) (510 eV) gives single points on r²SCAN+rVV10's structures. In the DFT code each final energy had a search for lower electronic states with collinear spins, which doesn't try every magnetic order. There is no spin–orbit, zero-point or thermal term, and no vibrations were calculated. The free atom is in each method's lowest state, which needn't be the real atom's.", "search": "The learned potentials PET-MAD-S v1.6.0 and PET-OMat-S v1.0.0 (with D3) and a third one relaxed 490 random, grown and altered starts, and any that split or came within 4.3 Å of its periodic image was dropped. r²SCAN+rVV10 at 450 eV on a 1×1 k-mesh shifted off Γ began to relax 21 of their low structures, and went on with 11, of which 6 had the full settings. A potential also chose some of the relaxations' steps, but every structure here ends on DFT's own forces (at most 0.06 eV/Å, or 0.08 in the other relaxed methods).", "definitions": "A cluster is heaped if an atom sits on top of others, or stands over 1.2 Å above one and clearly further from the slab, so an upright one counts. Any other is called flat, and can be tilted, puckered or even three-dimensional. Either may be a saddle. One under which a bond of the slab has parted counts apart, as reacted. Reactions, alloying and defects weren't searched for. But for their difference, the energies are of the lower of flat and heaped, and a positive binding is a gain.", "known_errors": "This method missed our own marks against measurements. In r²SCAN+rVV10, dimers' binding on metals had a median error of 47% (0.09 eV; always guessing the measured median gives 34%), too strong in 6 of 14, with the right sign in 10 of 11 changes over 0.1 eV. Lone atoms' binding, nearly all on metals, had a median error of 26% (0.53 eV; always guessing the measured median gives 15%), too strong in 21 of 26, with the right sign in 48 of 62 changes over 0.1 eV. Whether the flat cluster of six is the lower gave the observed wetting in 50 of 59 pairs, and wrongly said 'wets' in 9 and 'does not wet' in 0, while guessing that metals alone are wetted gets 50. No nitride, silica or passivated face was among these. A search of twice the effort from another seed, on 25 random pairs of this sort, ended over 0.1 eV lower for 8 of 129 structures and as much higher for 1 (by at most 1.2 eV, or 11% of that one's binding against free atoms). It found 6 forms that the first hadn't, and missed 3. With a denser mesh (and a metal one layer thicker) or a wider sheet, the binding per atom of 12 clusters of four against free atoms moved by at most 0.09 eV (2%). Heaped less flat moved by at most 0.11 eV (10% of its mean size), but for one case whose new search missed the lowest heap, by 2.0 eV.", "doubts": ["Some of these results are doubtful; see the notes after them."], "energies_eV": {"heaped less flat, for the whole cluster (positive if flat is lower)": {"r²SCAN+rVV10": -0.06, "PBEsol": -0.09, "HSE06+D3(BJ)": -0.11}, "binding per atom, against lone adatoms": {"r²SCAN+rVV10": 2.42, "HSE06+D3(BJ)": 2.06}, "binding of the last atom, against a lone adatom": {"r²SCAN+rVV10": 3.38}, "energy per atom over the bulk metal": {"r²SCAN+rVV10": 3.74, "PBEsol": 3.94, "rev-vdW-DF2": 3.74}, "binding per atom, against free atoms": {"r²SCAN+rVV10": 2.93, "PBEsol": 3.83, "rev-vdW-DF2": 3.42, "HSE06+D3(BJ)": 2.34}, "binding against two clusters, of 2 and 2 atoms": {"r²SCAN+rVV10": 5.14, "PBEsol": 6.08, "rev-vdW-DF2": 5.16, "HSE06+D3(BJ)": 4.35}}, "agreement_on_the_sign": {"heaped less flat, for the whole cluster (positive if flat is lower)": "all 3 methods agree", "binding per atom, against lone adatoms": "all 2 methods agree"}, "changes_of_form": ["In rev-vdW-DF2 the flat cluster reacted with the surface.", "Of the flat structures that r²SCAN+rVV10 followed, 6 became heaped and 1 reacted with the surface. So the one that is given may be barely stable, or a saddle."], "reacted_over_the_lowest_intact_in_r²SCAN+rVV10_eV": -0.7, "structures_in_r²SCAN+rVV10": {"surface_cell_ang": [[12.86, 0.0], [-2.05, 12.69]], "flat": {"shape": "planar", "raised_atoms": 0, "distances_between_neighbours_ang": [2.21, 2.25, 2.27, 2.29, 3.18, 3.2], "each_atom's_nearest_in_the_slab_ang": ["F 2.49", "F 2.60", "O 2.53", "Si 2.31, F 2.35"], "heights_over_the_clean_slab's_highest_atom_but_H_ang": [0.95, 0.92, 1.09, 1.09], "largest_move_of_a_slab_atom_but_H_ang": 1.36, "bader_charge_e": 0.35, "atoms'_Hirshfeld_moments_muB": [0.4, 2.0, -2.1, -0.3], "moment_of_the_cell_muB": 0.0, "highest_filled_and_lowest_empty_level_on_the_mesh_from_the_vacuum_eV": [-4.61, -3.67], "binding_within_the_cluster_lifted_off_and_frozen_eV": 10.31, "binding_of_that_frozen_cluster_to_the_slab_eV": 1.36, "distance_to_its_periodic_image_ang": 9.8, "atoms_from_its_middle_ang": ["Ru 0.36 1.54 -0.07", "Ru -1.54 0.40 -0.09", "Ru 1.55 -0.37 0.08", "Ru -0.37 -1.57 0.08"], "nearest_slab_atoms_ang": ["Si -0.27 -1.70 -2.22", "F -1.49 -2.82 -1.57", "F 1.37 3.38 -1.41", "O 1.24 -0.82 -2.39", "F -3.91 1.00 -0.97", "O -1.32 -0.65 -2.97", "O -2.54 2.52 -2.42", "Si 1.40 2.88 -2.94"]}, "heaped": {"shape": "three-dimensional", "raised_atoms": 1, "distances_between_neighbours_ang": [2.26, 2.26, 2.34, 2.36, 2.61, 2.65], "each_atom's_nearest_in_the_slab_ang": ["F 2.26", "F 2.47", "O 2.11, Si 2.32", "F 4.43"], "heights_over_the_clean_slab's_highest_atom_but_H_ang": [1.42, 1.21, 0.56, 2.99], "largest_move_of_a_slab_atom_but_H_ang": 1.47, "bader_charge_e": 0.34, "atoms'_Hirshfeld_moments_muB": [1.0, 0.9, 0.4, 1.7], "moment_of_the_cell_muB": 4.0, "highest_filled_and_lowest_empty_level_on_the_mesh_from_the_vacuum_eV": [-4.41, -3.61], "binding_within_the_cluster_lifted_off_and_frozen_eV": 9.87, "binding_of_that_frozen_cluster_to_the_slab_eV": 1.86, "distance_to_its_periodic_image_ang": 10.4, "atoms_from_its_middle_ang": ["Ru -1.46 -0.17 -0.12", "Ru 0.99 -1.03 -0.34", "Ru 0.32 1.12 -0.98", "Ru 0.15 0.07 1.45"], "nearest_slab_atoms_ang": ["O 0.32 1.98 -2.91", "F -2.36 -0.21 -2.20", "Si -1.12 0.85 -2.78", "F 2.50 -2.58 -1.51", "O 1.55 -1.27 -3.46"]}, "reacted": {"shape": "planar", "distances_between_neighbours_ang": [2.21, 2.24, 2.26, 2.3, 3.17, 3.21], "each_atom's_nearest_in_the_slab_ang": ["F 1.87", "Si 2.29", "O 3.07, F 3.47, O 3.53", "O 2.41"], "heights_over_the_clean_slab's_highest_atom_but_H_ang": [1.17, 0.19, 1.19, 0.26], "slab_bonds_parted": {"F–Si": 1}, "largest_move_of_a_slab_atom_but_H_ang": 3.73, "bader_charge_e": 0.53, "atoms'_Hirshfeld_moments_muB": [-0.5, -0.3, 1.3, 1.5], "moment_of_the_cell_muB": 2.0, "highest_filled_and_lowest_empty_level_on_the_mesh_from_the_vacuum_eV": [-5.19, -4.29], "distance_to_its_periodic_image_ang": 9.9, "atoms_from_its_middle_ang": ["Ru 1.50 0.23 0.47", "Ru -0.08 1.52 -0.51", "Ru 0.11 -1.49 0.49", "Ru -1.53 -0.26 -0.44"], "nearest_slab_atoms_ang": ["F 2.62 0.74 1.87", "Si 0.44 0.61 -2.54", "O -3.25 0.01 -2.11", "O 0.34 -3.13 -2.10", "Si -2.39 0.85 -3.24", "O -0.92 0.26 -3.47", "F 4.11 1.81 -0.65", "O -2.33 2.39 -2.74", "F 0.41 4.79 -0.73", "O 1.36 -0.75 -2.73", "O 1.24 1.63 -3.59"]}}, "states_in_HSE06+D3(BJ)": {"flat": {"moment_of_the_cell_muB": 0.0, "highest_filled_and_lowest_empty_level_on_the_mesh_from_the_vacuum_eV": [-5.04, -3.14]}, "heaped": {"moment_of_the_cell_muB": 6.0, "highest_filled_and_lowest_empty_level_on_the_mesh_from_the_vacuum_eV": [-4.69, -3.17]}, "clean slab": {"band_edges_from_the_vacuum_on_a_2x2_mesh_through_Gamma_eV": [-10.29, -2.06]}, "D3's_part_of_heaped_less_flat_which_can_jump_with_coordination_eV": 0.21}, "lone_adatom": {"binding_against_the_free_atom_eV": {"r²SCAN+rVV10": 0.52, "HSE06+D3(BJ)": 0.29}, "in_r²SCAN+rVV10": {"each_atom's_nearest_in_the_slab_ang": ["F 2.11, O 2.20, Si 2.29"], "heights_over_the_clean_slab's_highest_atom_but_H_ang": [-0.45], "largest_move_of_a_slab_atom_but_H_ang": 0.85, "bader_charge_e": 0.16, "atoms'_Hirshfeld_moments_muB": [1.9], "moment_of_the_cell_muB": 2.0, "highest_filled_and_lowest_empty_level_on_the_mesh_from_the_vacuum_eV": [-5.41, -3.8]}}, "free_atom's_unpaired_electrons": {"r²SCAN+rVV10": 4.0, "PBEsol": 4.0, "rev-vdW-DF2": 4.0, "HSE06+D3(BJ)": 4.0}, "bulk_metal_cohesive_energy_eV": {"r²SCAN+rVV10": 6.67, "PBEsol": 7.77, "rev-vdW-DF2": 7.16}, "clean_slab_in_r²SCAN+rVV10": {"band_edges_from_the_vacuum_on_a_2x2_mesh_through_Gamma_eV": [-9.39, -2.32]}, "other_runs": "Those of the lone adatom, the clean slab and the other references are in this pair's record of two atoms, and each smaller cluster's in its own.", "notes_on_the_results": {"doubts": ["With 2, 3 and 4 Ru a reacted structure lies lower in r²SCAN+rVV10, so the intact ones that the energies use are only metastable.", "The program questioned the state or energy of the heaped cluster in r²SCAN+rVV10 (unconfirmed_state)."]}, "run_times": ["relaxations with a learned potential, and not DFT, 5 runs (108 atoms): 1 to 18 s each on one shared H100.", "search for a cluster's structures on the learned potential PET-MAD-S v1.6.0 (108 atoms): 887 s on 8 vCPUs (AMD EPYC).", "search for a cluster's structures on the learned potential PET-OMat-S v1.0.0 (108 atoms): 883 s on 8 vCPUs (AMD EPYC).", "r²SCAN+rVV10 points of a first look at a cluster, in the DFT code, 11 runs (108 atoms): 319 to 670 s each on 8 vCPUs (AMD EPYC).", "r²SCAN+rVV10 points of a first look at a cluster (first steps chosen on PET-MAD-S v1.6.0, corrected to them), in the DFT code, 6 runs (108 atoms): 354 to 1,017 s each on 8 vCPUs (AMD EPYC, Intel Xeon).", "r²SCAN+rVV10 points of a first look at a cluster (first steps chosen on PET-OMat-S v1.0.0, corrected to them), in the DFT code, 4 runs (108 atoms): 440 to 791 s each on 8 vCPUs (AMD EPYC, Intel Xeon).", "r²SCAN+rVV10 points that relax a cluster (first steps chosen on PET-MAD-S v1.6.0, corrected to them), in the DFT code, 3 runs (108 atoms): 502 to 726 s each on 8 vCPUs (AMD EPYC, Intel Xeon).", "r²SCAN+rVV10 points that relax a cluster, in the DFT code, 5 runs (108 atoms): 190 to 540 s each on 8 vCPUs (AMD EPYC, Intel Xeon).", "r²SCAN+rVV10 points that relax a cluster (first steps chosen on PET-OMat-S v1.0.0, corrected to them), in the DFT code, 3 runs (108 atoms): 421 to 499 s each on 8 vCPUs (AMD EPYC).", "r²SCAN+rVV10 points that relax a cluster, with the search for lower states (first steps chosen on PET-MAD-S v1.6.0, corrected to them), in the DFT code, 2 runs (108 atoms): 1,447 to 2,041 s each on 16 vCPUs (AMD EPYC).", "r²SCAN+rVV10 points that relax a cluster, with the search for lower states, in the DFT code, 4 runs (108 atoms): 1,294 to 4,427 s each on 16 vCPUs (AMD EPYC, Intel Xeon).", "r²SCAN+rVV10 points that relax a cluster, with the search for lower states (first steps chosen on PET-OMat-S v1.0.0, corrected to them), in the DFT code (108 atoms): 1,679 s on 16 vCPUs (AMD EPYC).", "PBEsol points that relax a cluster, with the search for lower states, in the DFT code, 2 runs (108 atoms): 226 to 390 s each on 16 vCPUs (AMD EPYC).", "rev-vdW-DF2 points that relax a cluster, with the search for lower states, in the DFT code, 3 runs (108 atoms): 327 to 1,692 s each on 16 vCPUs (AMD EPYC, Intel Xeon).", "HSE06+D3(BJ) single point of a cluster on its slab, with the search for lower states, in the DFT code (108 atoms): 5,688 s on 32 vCPUs (AMD EPYC).", "r²SCAN+rVV10 single points of a cluster lifted off its slab, with the search for lower states, in the DFT code, 2 runs (4 atoms): 499 to 519 s each on 8 vCPUs (AMD EPYC, Intel Xeon).", "HSE06+D3(BJ) single point of a cluster on its slab, with the search for lower states, in the DFT code (108 atoms): 370 s on one H200."]}